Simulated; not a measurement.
{"formula": "SrSF", "space_group": "C2/m", "property": "effective masses", "method": {"name": "r²SCAN without spin–orbit coupling or phonons, as the bare bands' conductivity masses, averaged over each edge's carriers at 300 K", "program": "The DFT code and BoltzTraP2 26.3.1"}, "notes": ["A carrier's mass is the harmonic mean over directions.", "The distance to the next band is the least at one k-point, among the states within 0.1 eV of the edge.", "Coordinates of k are in the reciprocal axes of the conventional cell.", "The remaining notes are on the crystal's structure and ground state.", "The gap in r²SCAN is typically 20 to 30% too narrow, by our tests."], "caution": "Some of these results are doubtful; see the notes after them.", "values": {"electron_mass_mₑ": 3.7, "electron_masses_by_direction_mₑ": {"at 7° from [101]": 2.2, "along b": 4.9, "at 6° from [10−1]": 6.1}, "electron_density_of_states_mass_mₑ": 5.6, "effective_density_of_conduction_states_at_300_K_per_cm3": 3.3e+20, "conduction_bottom_at": "near k = (0.71, 0, −0.44)", "distance_to_the_next_conduction_band_eV": 1.74, "hole_mass_mₑ": 3.1, "hole_masses_by_direction_mₑ": {"along b": 1.4, "at 2° from the normal to the bc plane": 5.0, "at 2° from c": 12}, "hole_density_of_states_mass_mₑ": 5.1, "effective_density_of_valence_states_at_300_K_per_cm3": 2.9e+20, "valence_top_at": "near k = (0.32, 0, 0.31)", "distance_to_the_next_valence_band_eV": 0.16}, "structure": {"cell": {"a": 5.753, "b": 5.816, "c": 7.223, "beta": 103.77}, "sites": [["Sr", "4i", 0.2017, 0, 0.7971], ["S", "4i", 0.3629, 0, 0.3747], ["F", "4g", 0, 0.2409, 0]], "relaxed_in": "r²SCAN", "starting_structure": "a guess, made by putting other elements into another crystal's structure, and relaxing or resizing it with learned potentials"}, "ground_state": {"method": "r²SCAN", "program": "dft", "energy_above_hull_meV_per_atom": 14, "magnetic_order": "none"}, "notes_on_the_results": {"on_the_method": {"known_error": "We have no test on bands as narrow as its electrons' and holes', whose masses depend strongly on the functional, and whose real carriers often hop as small polarons."}}, "run_times": {"this_property": ["r²SCAN single point with band energies, 4 runs (6 atoms, 96 k-points): from 6 s (bands at 2 k-points) to 12 s (bands at 279 k-points) on 4 vCPUs (Intel Xeon), summing to 39 s.", "r²SCAN single point with band energies, 2 runs (6 atoms, 96 k-points, bands at 320 k-points): 4 s each on 16 vCPUs (AMD EPYC).", "BoltzTraP2, band interpolation and Boltzmann transport (6 atoms, 3 bands, 637 irreducible k-points): 10 s on 4 vCPUs (AMD EPYC).", "Together these used 5.4 vCPU-minutes."]}}